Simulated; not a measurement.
{"series": "Covers on the 1.84 nm (110) film of CuAl2 (θ phase) with both faces ending in Al that, as cut, lies 1.35 Å above the next layer, of Al", "what_changes": "the element on its upper face, at 4.9 atoms per nm²", "about": "These values are gathered from the members' own records, and the series may have further members that aren't given here. A pair of members is compared in the methods that have both. The methods disagree on it if two put it in opposite orders, each by more than any stated margin, and it's otherwise too close to tell if one is within that margin. Signs are counted likewise. A percentage is null where the mean size is within the margin. Agreement between methods doesn't show that they're right.", "quantities": [{"quantity": "the change in the ballistic conductance along [001], in % of the bare film's", "methods_and_checks": ["Plane-wave DFT in VASP, for perfect, free-standing cuts through the crystal, relaxed in r²SCAN, and scaled to each other method's lattice. The cover has one atom in each repeat of the bare film, or 4.9 per nm². It's perfectly ordered, so it changes the bands but scatters nothing. Its atoms lie 4.8 Å apart, in rows that are 4.2 Å apart and run at 0° to [001] and 61° to [1-1-1]. Sizes are nominal. The ballistic conductance counts the open channels at 300 K, and isn't a resistivity. It hasn't been checked against measurements."], "members": [{"member": "F", "r²SCAN": -27.0, "PBEsol": -27.0, "RPBE": -26.0}, {"member": "H", "r²SCAN": -18.0, "PBEsol": -15.0, "RPBE": -17.0}, {"member": "N", "r²SCAN": -32.0, "PBEsol": -34.0, "RPBE": -35.0}, {"member": "O", "r²SCAN": -24.0, "PBEsol": -28.0, "RPBE": -32.0}], "agreement": {"margin": 3.0, "all methods": {"on_each_member's_sign": {"agree": 4, "disagree": 0}, "on_each_pair's_order": {"agree": 4, "disagree": 0, "too_close_to_tell": 2}}, "PBEsol against r²SCAN": {"on_each_member's_sign": {"agree": 4, "disagree": 0}, "on_each_pair's_order": {"agree": 5, "disagree": 0, "too_close_to_tell": 1}, "mean_difference": -0.75, "mean_absolute_difference_as_percent_of_the_mean_size": 8.9, "mean_absolute_difference_in_changes_between_members_as_percent_of_their_mean_size": 51.1}, "RPBE against r²SCAN": {"on_each_member's_sign": {"agree": 4, "disagree": 0}, "on_each_pair's_order": {"agree": 4, "disagree": 0, "too_close_to_tell": 2}, "mean_difference": -2.25, "mean_absolute_difference_as_percent_of_the_mean_size": 12.9, "mean_absolute_difference_in_changes_between_members_as_percent_of_their_mean_size": 68.9}}}, {"quantity": "the change in the ballistic conductance along [1-1-1], in % of the bare film's", "methods_and_checks": ["Plane-wave DFT in VASP, for perfect, free-standing cuts through the crystal, relaxed in r²SCAN, and scaled to each other method's lattice. The cover has one atom in each repeat of the bare film, or 4.9 per nm². It's perfectly ordered, so it changes the bands but scatters nothing. Its atoms lie 4.8 Å apart, in rows that are 4.2 Å apart and run at 0° to [001] and 61° to [1-1-1]. Sizes are nominal. The ballistic conductance counts the open channels at 300 K, and isn't a resistivity. It hasn't been checked against measurements."], "members": [{"member": "F", "r²SCAN": -22.0, "PBEsol": -23.0, "RPBE": -21.0}, {"member": "H", "r²SCAN": -18.0, "PBEsol": -15.0, "RPBE": -15.0}, {"member": "N", "r²SCAN": -30.0, "PBEsol": -34.0, "RPBE": -34.0}, {"member": "O", "r²SCAN": -24.0, "PBEsol": -27.0, "RPBE": -29.0}], "agreement": {"margin": 3.0, "all methods": {"on_each_member's_sign": {"agree": 4, "disagree": 0}, "on_each_pair's_order": {"agree": 5, "disagree": 0, "too_close_to_tell": 1}}, "PBEsol against r²SCAN": {"on_each_member's_sign": {"agree": 4, "disagree": 0}, "on_each_pair's_order": {"agree": 5, "disagree": 0, "too_close_to_tell": 1}, "mean_difference": -1.25, "mean_absolute_difference_as_percent_of_the_mean_size": 11.7, "mean_absolute_difference_in_changes_between_members_as_percent_of_their_mean_size": 60.5}, "RPBE against r²SCAN": {"on_each_member's_sign": {"agree": 4, "disagree": 0}, "on_each_pair's_order": {"agree": 5, "disagree": 0, "too_close_to_tell": 1}, "mean_difference": -1.25, "mean_absolute_difference_as_percent_of_the_mean_size": 13.8, "mean_absolute_difference_in_changes_between_members_as_percent_of_their_mean_size": 76.3}}}]}